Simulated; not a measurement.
{"series": "Ordered monolayers: R–OH → RO* + H*; bare monoclinic HfO₂(001); 2.53 molecules per nm²", "what_changes": "the tail", "about": "These values are gathered from the members' own records, and the series may have further members that aren't given here. A pair of members is compared in the methods that have both. The methods disagree on it if two put it in opposite orders, each by more than any stated margin, and it's otherwise too close to tell if one is within that margin. Signs are counted likewise. A percentage is null where the mean size is within the margin. Agreement between methods doesn't show that they're right.", "quantities": [{"quantity": "the energy of the equation, per molecule, in eV", "methods_and_checks": ["Plane-wave PAW DFT in VASP 6.6.1, at 0 K with no vibrations. rev-vdW-DF2 relaxed the structures, and r²SCAN+rVV10, optB88-vdW and BEEF-vdW are single points on those. These calculations missed our marks against measured monolayers, as their changes of work function are off by 69 to 87%, mostly too negative, and their energies are unchecked. A second, harder search of 55 random layers found a packing over 0.1 eV lower for 3 of them, by up to 0.3 eV (16%). It moved their changes of work function, which depend strongly on the packing, by about 0.14 eV (12%) on average, and by up to 1.6 eV."], "members": [{"member": "R = butyl", "rev-vdW-DF2": -2.37, "r²SCAN+rVV10": -2.59, "optB88-vdW": -2.56, "BEEF-vdW": -1.89}, {"member": "R = octyl", "rev-vdW-DF2": -2.67, "r²SCAN+rVV10": -2.89, "optB88-vdW": -3.0, "BEEF-vdW": -2.12}, {"member": "R = 1H,1H,2H,2H-perfluorodecyl", "rev-vdW-DF2": -2.8, "r²SCAN+rVV10": -3.21, "optB88-vdW": -3.35, "BEEF-vdW": -2.43}, {"member": "R = dodecyl", "note": "One of the face's O has moved by 1.5 Å under the layer, and the values include that change of the face.", "rev-vdW-DF2": -2.95, "r²SCAN+rVV10": -3.13, "optB88-vdW": -3.42, "BEEF-vdW": -2.44}, {"member": "R = octadecyl", "rev-vdW-DF2": -3.5, "r²SCAN+rVV10": -3.74, "optB88-vdW": -4.19, "BEEF-vdW": -2.71}], "agreement": {"margin": 0.1, "all methods": {"on_each_member's_sign": {"agree": 5, "disagree": 0}, "on_each_pair's_order": {"agree": 9, "disagree": 0, "too_close_to_tell": 1}}, "r²SCAN+rVV10 against rev-vdW-DF2": {"on_each_member's_sign": {"agree": 5, "disagree": 0}, "on_each_pair's_order": {"agree": 9, "disagree": 0, "too_close_to_tell": 1}, "mean_difference": -0.254, "mean_absolute_difference_as_percent_of_the_mean_size": 8.9, "mean_absolute_difference_in_changes_between_members_as_percent_of_their_mean_size": 18.9}, "optB88-vdW against rev-vdW-DF2": {"on_each_member's_sign": {"agree": 5, "disagree": 0}, "on_each_pair's_order": {"agree": 9, "disagree": 0, "too_close_to_tell": 1}, "mean_difference": -0.446, "mean_absolute_difference_as_percent_of_the_mean_size": 15.6, "mean_absolute_difference_in_changes_between_members_as_percent_of_their_mean_size": 48.0}, "BEEF-vdW against rev-vdW-DF2": {"on_each_member's_sign": {"agree": 5, "disagree": 0}, "on_each_pair's_order": {"agree": 9, "disagree": 0, "too_close_to_tell": 1}, "mean_difference": 0.54, "mean_absolute_difference_as_percent_of_the_mean_size": 18.9, "mean_absolute_difference_in_changes_between_members_as_percent_of_their_mean_size": 35.8}}}, {"quantity": "the change of work function, in eV", "methods_and_checks": ["Plane-wave PAW DFT in VASP 6.6.1, at 0 K with no vibrations. rev-vdW-DF2 relaxed the structures, and r²SCAN+rVV10, optB88-vdW and BEEF-vdW are single points on those. These calculations missed our marks against measured monolayers, as their changes of work function are off by 69 to 87%, mostly too negative, and their energies are unchecked. A second, harder search of 55 random layers found a packing over 0.1 eV lower for 3 of them, by up to 0.3 eV (16%). It moved their changes of work function, which depend strongly on the packing, by about 0.14 eV (12%) on average, and by up to 1.6 eV."], "members": [{"member": "R = butyl", "rev-vdW-DF2": -1.48, "r²SCAN+rVV10": -1.48, "optB88-vdW": -1.48, "BEEF-vdW": -1.44}, {"member": "R = octyl", "rev-vdW-DF2": -1.35, "r²SCAN+rVV10": -1.36, "optB88-vdW": -1.36, "BEEF-vdW": -1.33}, {"member": "R = 1H,1H,2H,2H-perfluorodecyl", "rev-vdW-DF2": -1.17, "r²SCAN+rVV10": -1.16, "optB88-vdW": -1.17, "BEEF-vdW": -1.13}, {"member": "R = dodecyl", "note": "One of the face's O has moved by 1.5 Å under the layer, and the values include that change of the face.", "rev-vdW-DF2": -1.29, "r²SCAN+rVV10": -1.28, "optB88-vdW": -1.29, "BEEF-vdW": -1.25}, {"member": "R = octadecyl", "rev-vdW-DF2": -1.46, "r²SCAN+rVV10": -1.47, "optB88-vdW": -1.47, "BEEF-vdW": -1.44}], "agreement": {"margin": 0.3, "all methods": {"on_each_member's_sign": {"agree": 5, "disagree": 0}, "on_each_pair's_order": {"agree": 1, "disagree": 0, "too_close_to_tell": 9}}, "r²SCAN+rVV10 against rev-vdW-DF2": {"on_each_member's_sign": {"agree": 5, "disagree": 0}, "on_each_pair's_order": {"agree": 1, "disagree": 0, "too_close_to_tell": 9}, "mean_difference": 0.0, "mean_absolute_difference_as_percent_of_the_mean_size": 0.6, "mean_absolute_difference_in_changes_between_members_as_percent_of_their_mean_size": null}, "optB88-vdW against rev-vdW-DF2": {"on_each_member's_sign": {"agree": 5, "disagree": 0}, "on_each_pair's_order": {"agree": 1, "disagree": 0, "too_close_to_tell": 9}, "mean_difference": -0.004, "mean_absolute_difference_as_percent_of_the_mean_size": 0.3, "mean_absolute_difference_in_changes_between_members_as_percent_of_their_mean_size": null}, "BEEF-vdW against rev-vdW-DF2": {"on_each_member's_sign": {"agree": 5, "disagree": 0}, "on_each_pair's_order": {"agree": 1, "disagree": 0, "too_close_to_tell": 9}, "mean_difference": 0.032, "mean_absolute_difference_as_percent_of_the_mean_size": 2.4, "mean_absolute_difference_in_changes_between_members_as_percent_of_their_mean_size": null}}}]}